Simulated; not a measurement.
{"series": "Pairs of Zr on a site of Y with a defect on a site of O in bixbyite Y2O3, at the charge 0", "what_changes": "the partner", "about": "These values are gathered from the members' own records, and the series may have further members that aren't given here. A pair of members is compared in the methods that have both. The methods disagree on it if two put it in opposite orders, each by more than any stated margin, and it's otherwise too close to tell if one is within that margin. Signs are counted likewise. A percentage is null where the mean size is within the margin. Agreement between methods doesn't show that they're right.", "quantities": [{"quantity": "the relaxation volume, in Å³", "methods_and_checks": ["Plane-wave PAW DFT, from supercells' stresses, with each method on its own lattice. Against measurements, and as a share of their mean size, HSE06 missed the volumes of 12 dopants in Si, Ge, GaAs and diamond by 20% on average, the pressure shifts of 16 levels in Si, Ge, GaAs and InP by 19%, and the traceless dipoles of 6 defects in Si and diamond by 26%, with every clear sign right. Most of those levels' shifts are largely the band's own. No other host was checked, and so no oxide or nitride."], "members": [{"member": "F on a site of O", "HSE06": 0.8, "DD-r²SCAN": 0.5, "r²SCAN": 0.6}, {"member": "a vacancy of O", "HSE06": -3.1, "DD-r²SCAN": -2.9, "r²SCAN": -2.9, "HSEsol": -3.0}], "agreement": {"margin": 0.7, "all methods": {"on_each_member's_sign": {"agree": 1, "disagree": 0, "too_close_to_tell": 1}, "on_each_pair's_order": {"agree": 1, "disagree": 0}}, "DD-r²SCAN against HSE06": {"on_each_member's_sign": {"agree": 1, "disagree": 0, "too_close_to_tell": 1}, "on_each_pair's_order": {"agree": 1, "disagree": 0}, "mean_difference": -0.05, "mean_absolute_difference_as_percent_of_the_mean_size": 12.8, "mean_absolute_difference_in_changes_between_members_as_percent_of_their_mean_size": 12.8}, "r²SCAN against HSE06": {"on_each_member's_sign": {"agree": 1, "disagree": 0, "too_close_to_tell": 1}, "on_each_pair's_order": {"agree": 1, "disagree": 0}, "mean_difference": 0.0, "mean_absolute_difference_as_percent_of_the_mean_size": 10.3, "mean_absolute_difference_in_changes_between_members_as_percent_of_their_mean_size": 10.3}}}]}